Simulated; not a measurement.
{"formula": "Rb3LaP2S8", "space_group": "P2_1", "property": "orbital make-up of the electronic states", "method": {"name": "r²SCAN+rVV10, with Löwdin's projections of the states", "program": "our DFT code", "known_error": "In our tests on 61 crystals, our DFT code and VASP agreed within 0.05 eV on a centre and 1 point on a share nine times in ten, but another choice of orbitals often changes a share by 10 to 60% of itself, and typically moves a centre by 0.1 eV, or by 0.3 for an early metal's d and 0.7 for a metal's p."}, "notes": ["Our DFT code projects the states on free atoms' orbitals, made orthogonal by Löwdin's method, and our own script averages over energy, so counts and shares are approximate.", "A shell's centre is the mean energy of the middle 80% of its filled states, over all its element's atoms, and its marks are the means around their 10% and 90% points. Its count includes its share of the bonds, so a formally empty shell has one too.", "Energies are from the valence-band top, and states are counted down to −12 eV, or −17 for Rb 4p, La 5d, P 3p and S 3p. A shell may have gaps between its marks, so its centre is a mean and needn't be a level. Weight in a distant band can pull a mark far out, and the centre too.", "The shares of the highest filled and the lowest empty state are means over any states that are degenerate with them. Those within 0.3 eV can differ, since a flatter band nearby can outweigh that state.", "The rest of the states lies in shells that aren't named, such as most elements' outer s, or in no orbital, as between the atoms. Most metals' empty p shells aren't projected on, so their neighbours' counts and shares take in part of that weight.", "The d shell of La is wide enough to take in part of the neighbours' states, so its weight in the filled states can be too high.", "The f shell of La is empty in the free atom, so its count is mixed in from other states, and its weight in the filled states depends much on the projection.", "r²SCAN puts the empty f levels of La too low, so their share of the lowest empty states can be too high.", "These states are calculated without spin–orbit coupling, which would split Rb 4p.", "The remaining notes are on the crystal's structure and ground state.", "The gap in r²SCAN+rVV10 is typically 20 to 30% too narrow, by our tests."], "values": {"filled_shells": {"Rb 4p": {"electrons_per_atom": 6.0, "centre_eV": -10.23, "lower_mark_eV": -10.5, "upper_mark_eV": -9.9}, "La 5d": {"electrons_per_atom": 1.7, "centre_eV": null, "lower_mark_eV": null, "upper_mark_eV": -1.1}, "La 4f": {"electrons_per_atom": 0.2, "centre_eV": -1.48, "lower_mark_eV": -3.9, "upper_mark_eV": -0.6}, "P 3p": {"electrons_per_atom": 2.8, "centre_eV": null, "lower_mark_eV": null, "upper_mark_eV": -4.5}, "S 3p": {"electrons_per_atom": 4.7, "centre_eV": -2.21, "lower_mark_eV": -5.7, "upper_mark_eV": -0.6}}, "shares_within_0.3_eV_of_the_valence_band_top_percent": {"S 3p": 97, "the rest": 2}, "shares_within_0.3_eV_of_the_conduction_band_bottom_percent": {"S 3p": 30, "La 5d": 19, "La 4f": 15, "P 3p": 3, "the rest": 34}, "shares_of_the_highest_filled_state_percent": {"S 3p": 98, "La 4f": 1, "the rest": 1}, "shares_of_the_lowest_empty_state_percent": {"S 3p": 34, "La 5d": 13, "La 4f": 13, "P 3p": 1, "the rest": 39}}, "structure": {"cell": {"a": 9.835, "b": 6.749, "c": 11.393, "beta": 89.46}, "sites": [["Rb", "2a", 0.0991, -0.0016, 0.349], ["Rb", "2a", 0.1418, 0.5, 0.0911], ["Rb", "2a", 0.336, 0.4947, 0.5709], ["La", "2a", 0.3869, 0.9824, 0.8495], ["P", "2a", 0.1227, 0.9992, 0.6879], ["P", "2a", 0.4049, 0.0132, 0.1686], ["S", "2a", 0.0586, 0.5038, 0.3918], ["S", "2a", 0.1402, 0.7522, 0.7934], ["S", "2a", 0.1491, 0.243, 0.7939], ["S", "2a", 0.2326, 0.0017, 0.07], ["S", "2a", 0.2935, 0.9929, 0.5834], ["S", "2a", 0.3993, 0.2544, 0.2758], ["S", "2a", 0.4195, 0.7624, 0.2665], ["S", "2a", 0.4312, 0.5491, 0.9437]], "relaxed_in": "r²SCAN+rVV10", "starting_structure": "a guess, made by putting other elements into another crystal's structure, and relaxing or resizing it with learned potentials"}, "ground_state": {"method": "r²SCAN+rVV10", "program": "our DFT code", "energy_above_hull_meV_per_atom": 0, "magnetic_order": "none"}, "notes_on_the_results": {"notes": ["Part of La 5d lies far down, among the s bands, which pull its lower mark down to −12.3 eV, and can pull its centre too, which comes out at −3.52 eV, so neither is given as a value.", "Part of P 3p lies far down, among the s bands, which pull its lower mark down to −12.8 eV, and can pull its centre too, which comes out at −7.72 eV, so neither is given as a value.", "The highest energy at which Rb 4p holds most of the states is −9.84 eV, and the next band begins 1.40 eV above that."]}, "run_times": {"this_property": ["Our DFT code, r²SCAN+rVV10 single point with density of states (28 atoms, 36 k-points, 270-point k-mesh for the density of states): 4.1 min on 16 vCPUs (Intel Xeon)."]}}